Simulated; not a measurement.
{"series": "The wires of HfN (rock salt) along [110]", "what_changes": "the diameter, and with it the cross-section's shape and any surplus element", "about": "These values are gathered from the members' own records, and the series may have further members that aren't given here. A pair of members is compared in the methods that have both. The methods disagree on it if two put it in opposite orders, each by more than any stated margin, and it's otherwise too close to tell if one is within that margin. Signs are counted likewise. A percentage is null where the mean size is within the margin. Agreement between methods doesn't show that they're right.", "quantities": [{"quantity": "the ballistic conductance per area along [110], in 1/(fΩ m²)", "methods_and_checks": ["Plane-wave DFT in VASP, for perfect, free-standing cuts through the crystal, relaxed in r²SCAN in their shortest repeat, and scaled to each other method's lattice. Sizes are nominal. The ballistic conductance counts the open channels at 300 K, and isn't a resistivity. It hasn't been checked against measurements."], "members": [{"member": "0.43 nm, of Hf2N2", "note": "It has moments in r²SCAN, unlike the bulk in these runs. r²SCAN tends to overestimate a metal's moments, so they may be too large or spurious. In r²SCAN, PBEsol and RPBE it has a gap, so only thermal carriers conduct, and their number is very unsure, as these functionals usually underestimate gaps. The work function is then counted from within that gap. In PBEsol two starts ended in different states of the spins. ", "r²SCAN": 0.0, "PBEsol": 0.0003, "RPBE": 0.0009}, {"member": "0.60 nm, of Hf4N4", "note": "It has moments in r²SCAN, unlike the bulk in these runs. r²SCAN tends to overestimate a metal's moments, so they may be too large or spurious. In r²SCAN two starts ended in different states of the spins, and this is the lowest that we found. In RPBE the conductance changes by over half within 0.1 eV of the chemical potential, so a small error in the levels would move it much.", "r²SCAN": 0.28, "PBEsol": 0.35, "RPBE": 0.345}, {"member": "0.80 nm, of Hf7N7", "note": "It has moments in r²SCAN, unlike the bulk in these runs. r²SCAN tends to overestimate a metal's moments, so they may be too large or spurious. In r²SCAN it has a gap, so only thermal carriers conduct, and their number is very unsure, as these functionals usually underestimate gaps. The work function is then counted from within that gap. In r²SCAN and RPBE two starts ended in different states of the spins. ", "r²SCAN": 0.0841, "PBEsol": 0.699, "RPBE": 0.356}, {"member": "1.05 nm, of Hf12N12", "note": "It has moments in r²SCAN, unlike the bulk in these runs. r²SCAN tends to overestimate a metal's moments, so they may be too large or spurious. In PBEsol two starts ended in different states of the spins. ", "r²SCAN": 0.334, "PBEsol": 0.391, "RPBE": 0.378}, {"member": "1.28 nm, of Hf18N18", "note": "It has moments in r²SCAN, unlike the bulk in these runs. r²SCAN tends to overestimate a metal's moments, so they may be too large or spurious. In r²SCAN, PBEsol and RPBE two starts ended in different states of the spins. ", "r²SCAN": 0.202, "PBEsol": 0.451, "RPBE": 0.222}], "agreement": {"margin": 0.03, "all methods": {"on_each_member's_sign": {"agree": 4, "disagree": 0, "too_close_to_tell": 1}, "on_each_pair's_order": {"agree": 5, "disagree": 5}}, "PBEsol against r²SCAN": {"on_each_member's_sign": {"agree": 4, "disagree": 0, "too_close_to_tell": 1}, "on_each_pair's_order": {"agree": 5, "disagree": 5}, "mean_difference": 0.198, "mean_absolute_difference_as_percent_of_the_mean_size": 110.1, "mean_absolute_difference_in_changes_between_members_as_percent_of_their_mean_size": 164.5}, "RPBE against r²SCAN": {"on_each_member's_sign": {"agree": 4, "disagree": 0, "too_close_to_tell": 1}, "on_each_pair's_order": {"agree": 7, "disagree": 1, "too_close_to_tell": 2}, "mean_difference": 0.0804, "mean_absolute_difference_as_percent_of_the_mean_size": 44.6, "mean_absolute_difference_in_changes_between_members_as_percent_of_their_mean_size": 67.9}}}, {"quantity": "the excess energy over the bulk and any surplus element, for the nominal surface, in J/m²", "methods_and_checks": ["Plane-wave DFT in VASP, for perfect, free-standing cuts through the crystal, relaxed in r²SCAN in their shortest repeat, and scaled to each other method's lattice. Sizes are nominal. The ballistic conductance counts the open channels at 300 K, and isn't a resistivity. It hasn't been checked against measurements."], "members": [{"member": "0.43 nm, of Hf2N2", "note": "It has moments in r²SCAN, unlike the bulk in these runs. r²SCAN tends to overestimate a metal's moments, so they may be too large or spurious. In r²SCAN, PBEsol and RPBE it has a gap, so only thermal carriers conduct, and their number is very unsure, as these functionals usually underestimate gaps. The work function is then counted from within that gap. In PBEsol two starts ended in different states of the spins. ", "r²SCAN": 2.51, "PBEsol": 2.78, "RPBE": 2.08}, {"member": "0.60 nm, of Hf4N4", "note": "It has moments in r²SCAN, unlike the bulk in these runs. r²SCAN tends to overestimate a metal's moments, so they may be too large or spurious. In r²SCAN two starts ended in different states of the spins, and this is the lowest that we found. In RPBE the conductance changes by over half within 0.1 eV of the chemical potential, so a small error in the levels would move it much.", "r²SCAN": 2.58, "PBEsol": 2.82, "RPBE": 2.15}, {"member": "0.80 nm, of Hf7N7", "note": "It has moments in r²SCAN, unlike the bulk in these runs. r²SCAN tends to overestimate a metal's moments, so they may be too large or spurious. In r²SCAN it has a gap, so only thermal carriers conduct, and their number is very unsure, as these functionals usually underestimate gaps. The work function is then counted from within that gap. In r²SCAN and RPBE two starts ended in different states of the spins. ", "r²SCAN": 2.57, "PBEsol": 2.82, "RPBE": 2.13}, {"member": "1.05 nm, of Hf12N12", "note": "It has moments in r²SCAN, unlike the bulk in these runs. r²SCAN tends to overestimate a metal's moments, so they may be too large or spurious. In PBEsol two starts ended in different states of the spins. ", "r²SCAN": 2.48, "PBEsol": 2.74, "RPBE": 2.05}, {"member": "1.28 nm, of Hf18N18", "note": "It has moments in r²SCAN, unlike the bulk in these runs. r²SCAN tends to overestimate a metal's moments, so they may be too large or spurious. In r²SCAN, PBEsol and RPBE two starts ended in different states of the spins. ", "r²SCAN": 2.45, "PBEsol": 2.71, "RPBE": 2.03}], "agreement": {"margin": 0.03, "all methods": {"on_each_member's_sign": {"agree": 5, "disagree": 0}, "on_each_pair's_order": {"agree": 7, "disagree": 0, "too_close_to_tell": 3}}, "PBEsol against r²SCAN": {"on_each_member's_sign": {"agree": 5, "disagree": 0}, "on_each_pair's_order": {"agree": 7, "disagree": 0, "too_close_to_tell": 3}, "mean_difference": 0.256, "mean_absolute_difference_as_percent_of_the_mean_size": 10.2, "mean_absolute_difference_in_changes_between_members_as_percent_of_their_mean_size": 20.0}, "RPBE against r²SCAN": {"on_each_member's_sign": {"agree": 5, "disagree": 0}, "on_each_pair's_order": {"agree": 7, "disagree": 0, "too_close_to_tell": 3}, "mean_difference": -0.43, "mean_absolute_difference_as_percent_of_the_mean_size": 17.1, "mean_absolute_difference_in_changes_between_members_as_percent_of_their_mean_size": 11.4}}}]}